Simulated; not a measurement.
{"formula": "Ba7Hf(BO3)6", "space_group": "R-3", "property": "band gap", "method": {"name": "HSE06, without phonons or spin–orbit coupling, but for the values that name the coupling", "program": "dft"}, "notes": ["HSE06's band edges were sought on its k-mesh, at points where the ground state's bands lie at or near their edges, and where its own levels pointed to a narrower gap. So a place that symmetry doesn't fix is usually taken from those bands, and is only rough.", "The change that spin–orbit coupling makes to the gap is from HSE06 made self-consistent with it.", "Coordinates of k are in the reciprocal axes of the conventional cell."], "structure": {"cell": {"a": 13.14, "c": 9.674}, "sites": [["Ba", "3a", 0, 0, 0], ["Ba", "18f", 0.0392, 0.4669, 0.3082], ["Hf", "3b", 0, 0, 0.5], ["B", "18f", 0.0582, 0.1944, 0.2487], ["O", "18f", 0.0038, 0.2541, 0.2043], ["O", "18f", 0.0373, 0.1483, 0.3847], ["O", "18f", 0.0435, 0.8654, 0.1685]], "relaxed_in": "r²SCAN", "starting_structure": "a guess, made by putting other elements into another crystal's structure, and relaxing or resizing it with learned potentials"}, "values": {"band_gap_eV": 6.0, "gap_type": "indirect", "valence_top_at": "near k = (0.11, 0.52, 0.17)", "conduction_bottom_at": "Γ", "least_direct_gap_eV": 6.06, "least_direct_gap_at": "Γ", "band_gap_with_spin_orbit_eV": 6.0, "least_direct_gap_with_spin_orbit_eV": 6.06}, "ground_state": {"method": "r²SCAN", "program": "dft", "energy_above_hull_meV_per_atom": 0, "band_gap_eV": 4.9, "band_gap_with_spin_orbit_eV": 4.89, "magnetic_order": "none"}, "notes_on_the_results": {"on_the_method": {"known_error": "In our tests on crystals other than halides to which it gave 4 to 6 eV, HSE06 missed 14 measured band gaps by 0.4 eV on average, nearly always too narrow, and 28 edges of absorption by as much, either way."}}, "run_times": {"this_property": ["HSE06 single point with band energies, 2 runs (32 atoms): 19 s (2×2×2 k-mesh, bands at 1 k-point) and 64 s (3×3×3 k-mesh, bands at 4 k-points) on 16 vCPUs (AMD EPYC).", "HSE06+SOC single point with band energies (32 atoms, 2×2×2 k-mesh, bands at 1 k-point): 80 s on 32 vCPUs (AMD EPYC).", "Together these used 65 vCPU-minutes."]}}